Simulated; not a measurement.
{"material": "amorphous Sr₅₁Si₃₉Sc₁₀ oxynitride with 32% N", "family": "silicate, aluminate and oxynitride glasses", "design": {"Al": 0, "Mg": 0, "Sr": 51, "La": 0, "Y": 0, "Sc": 10, "Ta": 0, "Ti": 0, "nitrogen": 32}, "nominal_atomic_percent": {"Sr": 22.75, "Si": 17.4, "Sc": 4.46, "O": 37.66, "N": 17.72}, "method": "One small cell of this glass, which a learned potential quenched from the melt. r²SCAN in the DFT code relaxed the atoms without spin, in a cell whose volume the potential had set, and HSE06 was run on the result. A gap lies between a cell's highest filled and lowest empty levels at Γ, so tail and defect states count. The formation energy is from the elements' crystals and O₂ and N₂ molecules, with no correction. The quench is many orders of magnitude faster than any real melt's, and the glass has no hydrogen or pores, so a deposited film may be denser or lighter. This composition may crystallise, unmix or lose nitrogen when it is really melted.", "check_against_measurements": "None of these values has been checked against measurements.", "atoms_in_the_cell": {"N": 14, "O": 31, "Sc": 4, "Si": 14, "Sr": 18}, "shows_crystalline_order": false, "formation_energy_ev_per_atom": -2.56, "r2scan_gap_ev": 2.524, "hse06_gap_ev": 3.305, "relaxation": {"converged": true, "steps": 11, "energy_change_ev": -0.168, "largest_force_left_ev_per_angstrom": 0.053}, "structure_from_the_learned_potential": {"cubic_cell_side_angstrom": 10.715, "positions_angstrom": {"N": [[0.958, 1.376, 3.778], [2.066, 7.883, 10.069], [5.844, 9.131, 7.183], [8.909, 4.154, 0.349], [0.816, 9.58, 5.092], [9.669, 3.132, 2.898], [0.529, 5.941, 8.998], [3.126, 4.507, 10.106], [9.272, 1.799, 5.428], [6.798, 2.323, 0.895], [8.129, 9.782, 0.226], [8.909, 0.372, 3.069], [3.272, 0.102, 4.998], [0.584, 8.563, 7.644]], "O": [[5.727, 10.313, 3.74], [1.886, 2.026, 9.471], [2.084, 9.832, 2.595], [1.622, 6.968, 5.724], [10.518, 0.085, 9.882], [5.645, 1.388, 5.65], [9.621, 5.908, 2.46], [4.138, 2.019, 10.64], [4.393, 6.948, 3.975], [7.546, 8.285, 2.752], [8.766, 3.057, 7.803], [10.005, 8.149, 9.927], [4.112, 9.535, 9.53], [6.099, 1.015, 9.238], [2.782, 4.688, 4.527], [5.546, 10.623, 0.875], [8.581, 9.889, 8.305], [6.628, 5.009, 1.566], [0.711, 4.442, 1.214], [6.327, 4.411, 9.853], [3.845, 5.051, 2.192], [3.839, 2.969, 7.936], [5.464, 4.627, 4.426], [4.243, 7.153, 8.275], [8.719, 4.61, 5.699], [4.489, 7.244, 0.233], [0.37, 3.618, 6.539], [6.468, 6.358, 6.868], [4.408, 1.984, 3.371], [6.822, 7.583, 9.175], [9.772, 7.545, 5.452]], "Sc": [[6.643, 9.721, 9.341], [7.274, 10.156, 2.144], [4.849, 5.267, 0.424], [1.701, 5.786, 0.038]], "Si": [[1.766, 10.584, 4.075], [9.92, 1.646, 3.803], [0.682, 7.644, 9.047], [9.841, 4.401, 1.785], [3.251, 2.933, 9.489], [3.72, 7.973, 9.679], [4.736, 0.76, 4.384], [0.526, 8.176, 5.993], [4.129, 5.326, 3.805], [7.231, 3.915, 0.436], [5.894, 7.565, 7.8], [9.329, 9.677, 9.771], [5.686, 1.346, 0.094], [9.44, 3.244, 6.315]], "Sr": [[7.485, 10.436, 5.662], [4.351, 0.444, 7.608], [10.628, 0.294, 7.249], [3.644, 8.373, 5.745], [6.376, 3.694, 7.483], [0.198, 5.297, 4.534], [8.906, 6.629, 7.61], [4.347, 8.72, 2.275], [10.609, 3.562, 9.237], [2.504, 2.561, 5.51], [2.49, 5.383, 7.435], [9.24, 1.5, 0.84], [6.839, 2.9, 3.494], [2.084, 10.516, 0.039], [2.576, 2.962, 2.102], [8.039, 7.001, 0.691], [10.075, 8.746, 3.147], [7.149, 6.387, 4.372]]}}, "structure_relaxed_by_dft": {"cubic_cell_side_angstrom": 10.715, "positions_angstrom": {"N": [[0.974, 1.376, 3.818], [2.063, 7.916, 10.089], [5.856, 9.072, 7.083], [8.881, 4.169, 0.346], [0.838, 9.511, 5.023], [9.718, 3.157, 2.893], [0.583, 5.967, 8.982], [3.117, 4.464, 10.049], [9.282, 1.81, 5.43], [6.772, 2.33, 0.9], [8.154, 9.745, 0.256], [8.891, 0.399, 3.087], [3.277, 0.106, 5.038], [0.569, 8.597, 7.641]], "O": [[5.727, 10.393, 3.698], [1.878, 1.992, 9.363], [2.156, 9.895, 2.582], [1.57, 6.921, 5.789], [10.55, 0.05, 9.951], [5.637, 1.429, 5.633], [9.667, 5.935, 2.425], [4.119, 1.953, 10.578], [4.32, 6.974, 3.957], [7.495, 8.272, 2.782], [8.835, 2.936, 7.848], [10.013, 8.109, 9.93], [4.151, 9.52, 9.508], [6.143, 1.003, 9.229], [2.762, 4.689, 4.495], [5.585, 10.6, 0.835], [8.607, 9.863, 8.353], [6.591, 5.014, 1.536], [0.698, 4.437, 1.11], [6.298, 4.386, 9.835], [3.83, 5.058, 2.163], [3.87, 2.928, 7.9], [5.456, 4.681, 4.39], [4.223, 7.161, 8.272], [8.733, 4.608, 5.81], [4.47, 7.237, 0.232], [0.402, 3.586, 6.576], [6.442, 6.274, 6.951], [4.339, 2.008, 3.395], [6.783, 7.612, 9.191], [9.74, 7.558, 5.472]], "Sc": [[6.674, 9.716, 9.427], [7.278, 10.147, 2.186], [4.834, 5.257, 0.398], [1.725, 5.783, 0.0]], "Si": [[1.79, 10.588, 4.081], [9.939, 1.665, 3.815], [0.703, 7.674, 9.044], [9.853, 4.414, 1.756], [3.254, 2.889, 9.435], [3.712, 7.975, 9.677], [4.716, 0.787, 4.388], [0.511, 8.17, 5.993], [4.101, 5.347, 3.78], [7.208, 3.918, 0.422], [5.882, 7.552, 7.794], [9.363, 9.65, 9.811], [5.691, 1.339, 0.073], [9.466, 3.22, 6.36]], "Sr": [[7.506, 10.502, 5.638], [4.434, 0.409, 7.593], [10.616, 0.337, 7.313], [3.576, 8.382, 5.74], [6.428, 3.656, 7.483], [0.152, 5.287, 4.561], [8.881, 6.725, 7.657], [4.366, 8.756, 2.264], [10.626, 3.614, 9.26], [2.514, 2.57, 5.526], [2.504, 5.348, 7.405], [9.188, 1.502, 0.828], [6.786, 2.912, 3.464], [2.141, 10.537, 0.035], [2.522, 2.98, 2.129], [8.042, 6.994, 0.721], [10.048, 8.755, 3.128], [7.117, 6.445, 4.475]]}}, "run_times": ["a learned potential's quench at 7 K/ps in LAMMPS, 4 melts to a run, 4 runs (397 to 403 atoms): 4,090 to 4,182 s each on 4 vCPUs (AMD EPYC).", "a learned potential's quench of 6 small cells in LAMMPS (81 atoms): 199 s on 4 vCPUs (AMD EPYC).", "r²SCAN relaxation, 6 runs (78 to 83 atoms): 33 to 130 s each on 16 vCPUs (AMD EPYC, Intel Xeon).", "r²SCAN single point, 6 runs (78 to 83 atoms): 6 to 14 s each on 16 vCPUs (AMD EPYC, Intel Xeon).", "HSE06 single point, 6 runs (78 to 83 atoms): 15 to 28 s each on 16 vCPUs (AMD EPYC, Intel Xeon)."]}